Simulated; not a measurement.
{"material": "Pm-3m MgAg(100) on R-3m ScAlCO(01-12)", "family": "metals on semiconductors and insulators", "design": {"substrate": "ScAlCO", "film": "MgAg", "fit": 1}, "method": "One abrupt interface between two stoichiometric slabs in vacuum, at 0 K, with the film strained to the substrate. Indices are on the axes of each space group's standard setting. Each crystal was relaxed beforehand in r²SCAN+rVV10 in VASP. The learned potential PET-MAD ranked its faces and endings, and with D3 chose the arrangement, and but for magnetic metals and some other magnets set the film's thinning and inner displacements and each slab's far face, which DFT holds as they are. r²SCAN+rVV10 in our DFT code (PAW, 480 eV, dipole correction) relaxed up to 6 Å on each side of the interface, and the same atoms of each slab alone, for up to three pairs of endings. The values are those of the pair with the highest work of separation less the cost of its two cuts, which is the potential's less what the bare slabs gain in DFT. Band edges are those of the unstrained bulk crystals in HSE06, plus any spin–orbit shift from r²SCAN in VASP, lined up by the atoms' potentials in each slab's middle, and followed to the interface along any field there.", "check_against_measurements": {"summary": "The barriers were compared with published measurements on 249 pairs, whatever face was measured and with a pair's two barriers related by its measured gap, and were 0.45 eV off for electrons and 0.53 for holes (root mean square), with the largest misses on wide gaps. Their differences between two substrates under one metal beat predicting none, though for electrons only narrowly without the gaps of over 5 eV, but those between two metals on one substrate didn't: they were 0.44 eV off against 0.38, though 70% of those measured at 0.2 eV or more had the right sign. The works were compared with those of 62 pairs, mostly from liquid drops on ceramics or glass and then raised by 28% (the median by which the solid metals' calculated surface energies exceed their liquids' measured surface tensions), and were 0.76 J/m² too high on average, most of all on nitrides, SiC and diamond, and their differences were worse than predicting none (1.04 against 0.54 J/m²). The dipole is unchecked. Where two metals' barriers were calculated to differ by 0.65 eV or more, the measured difference was typically a third of that, so a ranking of metals is the calculation's, and may not hold in real contacts. The 25 electron barriers that were calculated at 0.6 eV or less, with 1.5 eV or more for holes, were 0.5 eV too low on average. About a fifth of the library was added after this comparison: most of its magnets, ordered alloys and semimetals, every crystal of over 24 atoms, and those with Pr, Nd or a noble gas. Eleven electron barriers with those metals, seven of them Cr's, were then 0.77 eV off, or 0.43 without Cr on BN, which was 2.2 eV too low. Three more were stopped unfinished.", "properties": {"electron barrier": {"bar": "missed, with an error in a change of substrate of 0.63 eV, against a bar of 0.40 and 1.31 for predicting no change", "least_change_taken_as_resolved": "0.65 eV"}, "hole barrier": {"bar": "missed, with an error in a change of substrate of 0.80 eV, against a bar of 0.40 and 1.71 for predicting no change", "least_change_taken_as_resolved": "0.8 eV"}}, "failed": {"a barrier's change between two metals on one substrate": "an error of 0.44 eV, against a bar of 0.40 and 0.38 for predicting no change", "work of separation": "an error in a change of 1.04 J/m², against a bar of 0.45 and 0.54 for predicting no change"}}, "warnings": ["Nothing tests how far the two crystals would react in time, or whether this interface could be grown. Other faces, endings or oxygen contents can give very different values."], "caution": "Some of these results are doubtful; see the notes after them.", "substrate": {"formula": "ScAlCO", "space_group": "R-3m", "lattice_lengths_A": [3.268, 3.268, 30.049], "face": "(01-12)", "cells_in_the_ending": 1, "outer_planes_before_relaxing": "Al, O at 0.3 Å, C at 0.8 Å, Sc₂ at 1.5 Å (the cut goes through a plane of Al₂O, and leaves it partly filled, with Al)", "on_the_relaxed_bare_face": "each element's outermost atom lies at a depth of 0.0 Å for Al, 0.1 Å for O, 0.4 Å for C and 1.1 Å for Sc", "hse06_gap_eV": 1.17, "r2scan_rvv10_gap_without_spin_orbit_coupling_eV": 0.6, "spin_orbit_coupling_included": false, "bare_ionisation_energy_eV": 3.65, "bare_electron_affinity_eV": 2.48}, "film": {"formula": "MgAg", "space_group": "Pm-3m", "lattice_lengths_A": [3.286, 3.286, 3.286], "face": "(100)", "cells_in_the_ending": 1, "outer_planes_before_relaxing": "Mg, Ag at 1.6 Å", "on_the_relaxed_bare_face": "each element's outermost atom lies at a depth of 0.0 Å for Mg and 1.5 Å for Ag", "note": "The lattice lengths are the unstrained crystal's, and the bare levels the strained film's.", "bare_work_function_eV": 3.45}, "fit": "3 cells of MgAg(100) on 1 of ScAlCO(01-12), with [010] along [2-1-10], in 33.3 Å² and 88 atoms; the film is strained by +3.4% and −0.5% in the plane and −1.8% along its normal", "values": {"electron_barrier_eV": 0.23, "hole_barrier_eV": 0.94, "work_of_separation_J_per_m2": 1.37, "shortest_distance_across_A": 2.12, "interface_dipole_eV": 0.74}, "standard_errors": {"electron_barrier_eV": 0.2, "hole_barrier_eV": 0.2, "interface_dipole_eV": 0.2}, "definitions": {"electron_barrier_eV": "The substrate's conduction edge less the Fermi level.", "hole_barrier_eV": "The Fermi level less the substrate's valence edge.", "work_of_separation_J_per_m2": "The energy to part the interface into two relaxed slabs, with the film still strained.", "shortest_distance_across_A": "The shortest distance between an atom of the substrate and one of the film.", "interface_dipole_eV": "How far joining raises the film's levels against the substrate's, from where a common vacuum level puts them.", "standard_errors": "Rough allowances for tied endings, a field in a slab, charge in r²SCAN's bands or a semimetal's gap on the k-mesh. They aren't statistical, and leave out the method's own error."}, "search": ["the learned potential PET-MAD, with D3's dispersion, relaxed 32 placings of 2 pairs of endings, and has a work of separation of 1.63 J/m² for this one", "ScAlCO ends, before relaxing and in one cell of its face, in Al, O at 0.3 Å, C at 0.8 Å, Sc₂ at 1.5 Å (the cut goes through a plane of Al₂O, and leaves it partly filled, with Al)", "MgAg ends, before relaxing and in one cell of its face, in Mg, Ag at 1.6 Å"], "other_endings": ["in the same DFT with MgAg ending in Ag, Mg at 1.6 Å, which ranks 0.07 J/m² behind: electron barrier 0.67 eV, hole barrier 0.49 eV, dipole +1.08 eV and work of separation 1.32 J/m², with a bare work function of 4.24 eV for MgAg and Ag–C nearest across (its joined cell's furthest atom, of Ag, moved 0.90 Å)"], "bonding": "shortest distance across 2.12 Å (Mg–O, the film's atom first); contacts within 1.17 times their covalent radii and 0.7 Å of both atoms' shortest: Mg–O 3.0 per nm² at 2.12 Å, Mg–C 6.0 per nm² at 2.22–2.44 Å, Mg–Al 6.0 per nm² at 2.72–2.81 Å, Ag–Al 3.0 per nm² at 2.87 Å", "structure": {"cell_A": [[3.268, 0.0, 0.0], [0.0, 10.192, 0.0], [0.0, 0.0, 48.0]], "symbols": "Al O C Sc Sc C O Al Al O C Sc Sc C O Al Al O C Sc Sc C O Al Al O C Sc Sc C O Al Al O C Sc Sc C O Al Al O C Sc Sc C O Al Al O C Sc Sc C O Al Al O C Sc Sc C O Al Ag Mg Ag Mg Ag Mg Ag Mg Ag Mg Ag Mg Ag Mg Ag Mg Ag Mg Ag Mg Ag Mg Ag Mg", "substrate_atoms": 64, "positions_from_the_learned_potential_A": [[0.0, 9.09, 6.93], [3.27, 7.31, 7.03], [1.63, 9.97, 7.38], [1.63, 6.6, 8.07], [3.27, 1.52, 8.06], [1.63, 2.94, 8.71], [0.0, 5.7, 9.15], [1.63, 9.67, 9.41], [3.27, 3.89, 9.45], [1.63, 7.84, 9.73], [0.0, 0.34, 10.15], [3.27, 6.98, 10.85], [1.63, 1.98, 10.84], [0.0, 3.58, 11.48], [1.63, 6.24, 11.95], [0.0, 10.18, 12.15], [1.63, 4.44, 12.27], [0.0, 8.38, 12.49], [1.63, 0.86, 12.95], [1.63, 7.57, 13.6], [0.0, 2.48, 13.6], [1.63, 4.09, 14.26], [0.0, 6.76, 14.72], [1.63, 0.51, 14.93], [0.0, 4.96, 15.06], [1.63, 8.9, 15.27], [0.0, 1.39, 15.73], [0.0, 8.1, 16.39], [1.63, 3.0, 16.39], [0.0, 4.61, 17.04], [1.63, 7.29, 17.5], [0.0, 1.04, 17.72], [1.63, 5.49, 17.84], [0.0, 9.43, 18.06], [1.63, 1.91, 18.51], [1.63, 8.62, 19.17], [0.0, 3.52, 19.17], [1.63, 5.14, 19.82], [0.0, 7.81, 20.28], [1.63, 1.56, 20.5], [3.27, 6.01, 20.62], [1.63, 9.95, 20.84], [0.0, 2.44, 21.29], [0.0, 9.14, 21.95], [1.63, 4.05, 21.95], [3.27, 5.66, 22.61], [1.63, 8.34, 23.06], [0.0, 2.11, 23.28], [1.63, 6.52, 23.39], [0.01, 0.3, 23.59], [1.63, 3.0, 24.1], [1.65, 9.67, 24.67], [3.26, 4.58, 24.71], [1.62, 6.17, 25.4], [0.02, 8.89, 25.8], [1.64, 2.67, 26.11], [3.25, 7.08, 26.13], [1.68, 0.86, 26.24], [3.26, 3.49, 27.01], [0.07, 0.19, 27.33], [1.61, 5.09, 27.52], [3.22, 6.76, 28.11], [1.75, 9.49, 28.41], [1.57, 7.72, 28.7], [1.38, 7.97, 41.07], [3.01, 9.66, 39.58], [1.37, 7.97, 37.94], [3.01, 9.67, 36.36], [1.38, 7.97, 34.74], [3.02, 9.71, 33.17], [1.39, 7.94, 31.56], [2.8, 9.86, 30.21], [1.38, 4.57, 41.07], [3.01, 6.27, 39.58], [1.37, 4.57, 37.94], [3.01, 6.27, 36.36], [1.38, 4.57, 34.74], [3.01, 6.2, 33.16], [1.47, 4.29, 31.36], [3.15, 6.07, 30.2], [1.38, 1.17, 41.07], [3.01, 2.87, 39.58], [1.37, 1.17, 37.94], [3.01, 2.87, 36.36], [1.38, 1.17, 34.74], [3.01, 2.89, 33.2], [1.28, 1.42, 31.47], [3.16, 2.89, 29.36]], "relaxed_positions_A": [[0.0, 9.09, 6.93], [3.27, 7.31, 7.03], [1.63, 9.97, 7.38], [1.63, 6.6, 8.07], [3.27, 1.52, 8.06], [1.63, 2.94, 8.71], [0.0, 5.7, 9.15], [1.63, 9.67, 9.41], [3.27, 3.89, 9.45], [1.63, 7.84, 9.73], [0.0, 0.34, 10.15], [3.27, 6.98, 10.85], [1.63, 1.98, 10.84], [0.0, 3.58, 11.48], [1.63, 6.24, 11.95], [0.0, 10.18, 12.15], [1.63, 4.44, 12.27], [0.0, 8.38, 12.49], [1.63, 0.86, 12.95], [1.63, 7.57, 13.6], [0.0, 2.48, 13.6], [1.63, 4.09, 14.26], [0.0, 6.76, 14.72], [1.63, 0.51, 14.93], [0.0, 4.96, 15.06], [1.63, 8.9, 15.27], [0.0, 1.39, 15.73], [0.0, 8.1, 16.39], [1.63, 3.0, 16.39], [0.0, 4.61, 17.04], [1.63, 7.29, 17.5], [0.0, 1.04, 17.72], [1.63, 5.49, 17.84], [0.0, 9.43, 18.06], [1.63, 1.91, 18.51], [1.63, 8.62, 19.17], [0.0, 3.52, 19.17], [1.63, 5.14, 19.82], [0.0, 7.81, 20.28], [1.63, 1.56, 20.5], [3.27, 6.01, 20.62], [1.63, 9.95, 20.84], [0.0, 2.44, 21.29], [0.0, 9.14, 21.95], [1.63, 4.05, 21.95], [3.27, 5.66, 22.61], [1.63, 8.34, 23.06], [0.0, 2.1, 23.29], [1.63, 6.53, 23.39], [0.02, 0.29, 23.59], [1.63, 3.0, 24.09], [1.66, 9.66, 24.7], [3.27, 4.58, 24.71], [1.62, 6.18, 25.39], [0.03, 8.88, 25.81], [1.64, 2.66, 26.11], [3.25, 7.08, 26.14], [1.7, 0.86, 26.26], [3.26, 3.49, 26.98], [0.09, 0.19, 27.39], [1.61, 5.09, 27.51], [3.22, 6.73, 28.12], [1.77, 9.44, 28.38], [1.58, 7.68, 28.74], [1.36, 7.92, 41.16], [2.99, 9.62, 39.67], [1.36, 7.92, 38.03], [2.99, 9.62, 36.45], [1.36, 7.92, 34.84], [3.01, 9.67, 33.21], [1.37, 7.88, 31.59], [2.67, 9.85, 30.26], [1.36, 4.53, 41.16], [2.99, 6.22, 39.67], [1.36, 4.53, 38.03], [2.99, 6.22, 36.45], [1.36, 4.53, 34.84], [3.0, 6.16, 33.23], [1.45, 4.27, 31.44], [3.14, 6.02, 30.22], [1.36, 1.13, 41.16], [2.99, 2.83, 39.67], [1.36, 1.13, 38.03], [2.99, 2.83, 36.45], [1.36, 1.13, 34.84], [2.97, 2.84, 33.28], [1.18, 1.46, 31.43], [3.12, 2.9, 29.35]], "largest_force_eV_per_A": 0.032}, "notes_on_the_results": {"known_limit": "Against measurements of liquid metals on crystals with a gap, this method's works of separation did worse than predicting no change. They are those of ideal, clean faces, and can be many times the measured ones, above all on diamond, SiC and nitrides. Our DFT code often warns that a k-mesh, which is shifted off Γ, lacks the crystal's symmetry. For 107 bulk crystals with that warning, the HSE06 gaps were within 0.1 eV of VASP's. Its effect on the slabs is untested. ", "warnings": ["ScAlCO's bare levels, and so the dipole, are those of its partly filled plane, and may be far from a real surface's. So may the line-up, where the crystals hardly bond.", "The Fermi level has reached r²SCAN's own conduction band, whose carriers hold it back, so the barriers are less sure. The edges are read just behind the relaxed atoms."]}, "run_times": ["structure search with the learned potential PET-MAD and D3 (88 atoms): 148 s on 16 vCPUs (AMD EPYC).", "r²SCAN+rVV10 potentials and edges of a bulk crystal in our DFT code (8 atoms): 5 s on 16 vCPUs (AMD EPYC).", "HSE06 band edges of a bulk crystal in our DFT code (8 atoms): 6 s on 16 vCPUs (AMD EPYC).", "r²SCAN+rVV10 relaxation of a slab in our DFT code, 5 runs (24 to 88 atoms): 13 to 220 s each on 16 vCPUs (AMD EPYC, Intel Xeon).", "r²SCAN+rVV10 single point of a slab in our DFT code, 5 runs (24 to 88 atoms): 25 to 225 s each on 16 vCPUs (AMD EPYC, Intel Xeon)."]}